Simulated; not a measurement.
{"formula": "Sr2Sb2O2Te3", "space_group": "C2/m", "property": "orbital make-up of the electronic states", "method": {"name": "r²SCAN+rVV10, with Löwdin's projections of the states", "program": "our DFT code", "known_error": "In our tests on 61 crystals, our DFT code and VASP agreed within 0.05 eV on a centre and 1 point on a share nine times in ten, but another choice of orbitals often changes a share by 10 to 60% of itself, and typically moves a centre by 0.1 eV, or by 0.3 for an early metal's d and 0.7 for a metal's p."}, "notes": ["Our DFT code projects the states on free atoms' orbitals, made orthogonal by Löwdin's method, and our own script averages over energy, so counts and shares are approximate.", "A shell's centre is the mean energy of the middle 80% of its filled states, over all its element's atoms, and its marks are the means around their 10% and 90% points. Its count includes its share of the bonds, so a formally empty shell has one too.", "What a shell has below the lowest energy that is counted, as in the 2s bands of N, O and F, is left out, so its count can be short.", "Energies are from the valence-band top, and states are counted down to −12 eV, or −17 for Sb 5s and Te 5s. A shell may have gaps between its marks, so its centre is a mean and needn't be a level. Weight in a distant band can pull a mark far out, and the centre too.", "The shares of the highest filled and the lowest empty state are means over any states that are degenerate with them. Those within 0.3 eV can differ, since a flatter band nearby can outweigh that state.", "The rest of the states lies in shells that aren't named, such as most elements' outer s, or in no orbital, as between the atoms. Most metals' empty p shells aren't projected on, so their neighbours' counts and shares take in part of that weight.", "The empty d shell of Sr is projected on for the shares, and not for the counts.", "The d shell of Sr is wide enough to take in part of the neighbours' states, so its weight in the filled states can be too high.", "These states are calculated without spin–orbit coupling, which would split Sb 5p and Te 5p.", "The remaining notes are on the crystal's structure and ground state.", "Without spin–orbit coupling, a narrow gap in r²SCAN+rVV10 of a compound of Sb, Te, Hg or Tl can be too wide as well as too narrow."], "structure": {"cell": {"a": 13.977, "b": 4.225, "c": 9.596, "beta": 121.16}, "sites": [["Sr", "4i", 0.1167, 0, 0.4064], ["Sb", "4i", 0.3103, 0, 0.8535], ["O", "4i", 0.3122, 0, 0.6483], ["Te", "2a", 0, 0, 0], ["Te", "4i", 0.3706, 0, 0.2849]], "relaxed_in": "r²SCAN+rVV10", "starting_structure": "a guess, made by putting other elements into another crystal's structure, and relaxing or resizing it with learned potentials"}, "values": {"filled_shells": {"Sb 5s": {"electrons_per_atom": 1.7, "centre_eV": -8.77, "lower_mark_eV": -12.1, "upper_mark_eV": -2.1}, "Sb 5p": {"electrons_per_atom": 2.3, "centre_eV": -4.51, "lower_mark_eV": -8.3, "upper_mark_eV": -2.1}, "O 2p": {"electrons_per_atom": 5.2, "centre_eV": -4.32, "lower_mark_eV": -6.0, "upper_mark_eV": -2.7}, "Te 5s": {"electrons_per_atom": 1.8, "centre_eV": -11.34, "lower_mark_eV": -12.4, "upper_mark_eV": -8.0}, "Te 5p": {"electrons_per_atom": 4.7, "centre_eV": -2.69, "lower_mark_eV": -5.4, "upper_mark_eV": -1.3}}, "shares_within_0.3_eV_of_the_valence_band_top_percent": {"Te 5p": 68, "Sb 5s": 16, "Sb 5p": 7, "O 2p": 3, "Sr 4d": 3, "Te 5s": 1, "the rest": 2}, "shares_within_0.3_eV_of_the_conduction_band_bottom_percent": {"Sb 5p": 55, "Te 5p": 14, "Sr 4d": 10, "O 2p": 4, "Te 5s": 3, "the rest": 14}, "shares_of_the_highest_filled_state_percent": {"Te 5p": 70, "Sb 5s": 19, "O 2p": 3, "Sr 4d": 2, "Sb 5p": 2, "the rest": 3}, "shares_of_the_lowest_empty_state_percent": {"Sb 5p": 55, "Sr 4d": 11, "Te 5p": 11, "O 2p": 5, "Sb 5s": 1, "the rest": 17}}, "ground_state": {"method": "r²SCAN+rVV10", "program": "our DFT code", "energy_above_hull_meV_per_atom": 0, "magnetic_order": "none"}, "run_times": {"this_property": ["Our DFT code, r²SCAN+rVV10 single point with density of states, 2 runs (9 atoms, 8×8×8 k-mesh, 15×15×15 k-mesh for the density of states): 75 to 89 s each on 16 vCPUs (AMD EPYC).", "Of these, the runs added for the analysis of the shells (methods run: r²SCAN+rVV10) used 20 vCPU-minutes.", "Of these, the runs added for the analysis of the band edges (methods run: r²SCAN+rVV10) used 24 vCPU-minutes.", "A calculation may also rest on runs that weren't added for it."]}}